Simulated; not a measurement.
{"material": "Ia-3 Dy₂O₃(110) on P4₂/nmc HfO₂(100)", "family": "junctions of semiconductors and insulators", "design": {"substrate": "HfO2 P4_2/nmc", "film": "Dy2O3", "fit": 1}, "method": "One abrupt interface between two stoichiometric slabs in vacuum, at 0 K, with the film strained to the substrate. Indices are on the axes of each space group's standard setting. Each crystal was relaxed beforehand in r²SCAN+rVV10 in VASP. The learned potential PET-MAD ranked its faces and endings, and with D3 chose the arrangement, and but for magnetic metals and some other magnets set the film's thinning and inner displacements and each slab's far face, which DFT holds as they are. r²SCAN+rVV10 in our DFT code (PAW, 480 eV, dipole correction) relaxed up to 6 Å on each side of the interface, and the same atoms of each slab alone, for up to three pairs of endings. The values are those of the pair with the highest work of separation less the cost of its two cuts, which is the potential's less what the bare slabs gain in DFT. Band edges are those of the unstrained bulk crystals in HSE06, plus any spin–orbit shift from r²SCAN in VASP, lined up by the atoms' potentials in each slab's middle, and followed to the interface along any field there.", "check_against_measurements": {"summary": "The valence offsets were compared with published measurements on 103 pairs, whatever face was measured, and the conduction offsets on 40, many of them derived from measured gaps. They were 0.91 and 0.93 eV off (root mean square). Half of the valence offsets were within 0.38 eV, but 19 missed by over 1 eV, and the worst by 3.9 eV. Sorted afterwards, those with a face that is said to be made neutral by a partly filled plane, or with a warning of a field, did no better than predicting no change, and those with a gap of over 6 eV were about 1.2 eV off. The work and the dipole are unchecked. About a fifth of the library was added after this comparison: most of its magnets, ordered alloys and semimetals, every crystal of over 24 atoms, and those with Pr, Nd or a noble gas.", "properties": {"valence offset": {"bar": "missed, with a mean error in a change of 0.92 eV, against a bar of 0.35 and 1.76 for predicting no change", "least_change_taken_as_resolved": "0.95 eV"}, "conduction offset": {"bar": "missed, with a mean error in a change of 0.70 eV, against a bar of 0.35 and 1.42 for predicting no change", "least_change_taken_as_resolved": "0.95 eV"}}}, "known_limit": "Where our DFT code holds a lanthanide's 4f shell in the core, it uses pslibrary's PAW files with an added f projector. That projector was set by agreement with VASP, so a repeat in VASP isn't wholly independent.", "warnings": ["The 4f electrons of Dy are held in the core, as for a trivalent atom, by pslibrary's PAW files with an added f projector that was set by agreement with VASP.", "Only those faces of Dy₂O₃ that have small cells were tried, so it may have one of lower energy.", "Nothing tests how far the two crystals would react in time, or whether this interface could be grown. Other faces, endings or oxygen contents can give very different values."], "substrate": {"formula": "HfO2", "space_group": "P4_2/nmc", "lattice_lengths_A": [3.564, 3.564, 5.152], "face": "(100)", "cells_in_the_ending": 1, "outer_planes_before_relaxing": "HfO₂, HfO₂ at 1.8 Å", "on_the_relaxed_bare_face": "each element's outermost atom lies at a depth of 0.0 Å for O and 0.3 Å for Hf", "hse06_gap_eV": 6.3, "r2scan_rvv10_gap_without_spin_orbit_coupling_eV": 5.16, "spin_orbit_coupling_included": true, "bare_ionisation_energy_eV": 7.18, "bare_electron_affinity_eV": 0.88}, "film": {"formula": "Dy2O3", "space_group": "Ia-3", "lattice_lengths_A": [10.57, 10.57, 10.57], "face": "(110)", "cells_in_the_ending": 1, "outer_planes_before_relaxing": "DyO₃, Dy₃O₂ at 0.4 Å, O at 0.6 Å, Dy₃O₃ at 2.1 Å", "on_the_relaxed_bare_face": "each element's outermost atom lies at a depth of 0.0 Å for O and 0.2 Å for Dy", "note": "The lattice lengths are the unstrained crystal's, and the bare levels the strained film's.", "hse06_gap_eV": 5.49, "r2scan_rvv10_gap_without_spin_orbit_coupling_eV": 4.43, "spin_orbit_coupling_included": true, "bare_ionisation_energy_eV": 6.07, "bare_electron_affinity_eV": 0.58}, "fit": "1 cell of Dy₂O₃(110) on 4 of HfO₂(100), with [1-1-1] along [021], in 73.5 Å² and 232 atoms; the film is strained by −2.5% and −4.6% in the plane and +3.3% along its normal", "values": {"valence_offset_eV": -0.1, "conduction_offset_eV": -0.91, "work_of_separation_J_per_m2": 3.25, "shortest_distance_across_A": 2.08, "interface_dipole_eV": -1.21, "alignment": "between types I and II, as the two valence edges are nearly level"}, "standard_errors": {"work_of_separation_J_per_m2": 0.01, "valence_offset_eV": 0.12, "conduction_offset_eV": 0.12, "interface_dipole_eV": 0.24, "shortest_distance_across_A": 0.01}, "definitions": {"valence_offset_eV": "The film's valence edge less the substrate's.", "conduction_offset_eV": "The film's conduction edge less the substrate's.", "work_of_separation_J_per_m2": "The energy to part the interface into two relaxed slabs, with the film still strained.", "shortest_distance_across_A": "The shortest distance between an atom of the substrate and one of the film.", "interface_dipole_eV": "How far joining raises the film's levels against the substrate's, from where a common vacuum level puts them.", "standard_errors": "Rough allowances for tied endings, a field in a slab, charge in r²SCAN's bands or a semimetal's gap on the k-mesh. They aren't statistical, and leave out the method's own error."}, "search": ["the learned potential PET-MAD, with D3's dispersion, relaxed 32 placings of 2 pairs of endings, and has a work of separation of 3.23 J/m² for this one", "HfO₂ ends, before relaxing and in one cell of its face, in HfO₂, HfO₂ at 1.8 Å", "Dy₂O₃ ends, before relaxing and in one cell of its face, in DyO₃, Dy₃O₂ at 0.4 Å, O at 0.6 Å, Dy₃O₃ at 2.1 Å", "the potential has no spin, and was given Y in place of Dy"], "other_endings": ["in the same DFT with Dy₂O₃ ending in Dy₃O₃, DyO₃ at 0.4 Å, DyO₃ at 1.9 Å, Dy₃O₂ at 2.2 Å, which ranks 0.02 J/m² behind: valence offset −0.35 eV, conduction offset −1.16 eV, dipole −1.69 eV and work of separation 3.23 J/m², with a bare ionisation energy of 5.84 eV for Dy₂O₃ and O–Hf nearest across (its joined cell's furthest atom, of O, moved 0.38 Å)", "another pair of endings ties with the first, in this ranking or in the potential's alone, so its values could have come first"], "bonding": "shortest distance across 2.08 Å (O–Hf, the film's atom first); contacts within 1.17 times their covalent radii and 0.7 Å of both atoms' shortest: O–Hf 8.2 per nm² at 2.08–2.33 Å, Dy–O 10.9 per nm² at 2.17–2.35 Å", "structure": {"cell_A": [[7.128, 5.152, 0.0], [-7.128, 5.152, 0.0], [0.0, 0.0, 51.2]], "symbols": "Hf O O Hf O O Hf O O Hf O O Hf O O Hf O O Hf O O Hf O O Hf O O Hf O O Hf O O Hf O O Hf O O Hf O O Hf O O Hf O O Hf O O Hf O O Hf O O Hf O O Hf O O Hf O O Hf O O Hf O O Hf O O Hf O O Hf O O Hf O O Hf O O Hf O O Hf O O Hf O O Hf O O Hf O O Hf O O Hf O O Hf O O Hf O O Hf O O Hf O O Hf O O Hf O O Hf O O Hf O O Dy O O O Dy Dy O O O Dy O Dy O O Dy Dy O O Dy O Dy O O O Dy Dy O O O Dy O Dy O O Dy Dy O O Dy O Dy O O O Dy Dy O O O Dy O Dy O O Dy Dy O O Dy O Dy O O O Dy Dy O O O Dy O Dy O O Dy Dy O O Dy O Dy O O O Dy Dy O O O Dy O Dy O O Dy Dy O O Dy O", "substrate_atoms": 132, "positions_from_the_learned_potential_A": [[-3.56, 7.2, 7.2], [-1.78, 6.06, 6.86], [-1.78, 8.49, 6.93], [-1.78, 4.68, 8.46], [-3.56, 5.85, 8.71], [3.56, 3.31, 8.76], [-3.56, 7.67, 10.69], [-1.78, 6.72, 10.68], [5.34, 4.14, 10.53], [-1.78, 5.15, 12.36], [-3.56, 6.19, 12.36], [3.56, 3.61, 12.36], [-3.56, 7.73, 14.15], [-1.78, 6.69, 14.15], [5.35, 4.11, 14.15], [-1.78, 5.15, 15.93], [-3.56, 6.19, 15.93], [3.56, 3.61, 15.93], [-3.56, 7.73, 17.71], [-1.78, 6.69, 17.71], [5.35, 4.11, 17.71], [-1.78, 5.15, 19.49], [-3.56, 6.19, 19.49], [3.56, 3.61, 19.49], [-3.56, 7.7, 21.27], [-1.77, 6.69, 21.28], [5.39, 4.14, 21.26], [-1.84, 5.06, 23.15], [-3.59, 6.18, 23.07], [3.71, 3.62, 23.04], [3.56, 2.63, 24.76], [-1.93, 6.59, 25.07], [-1.54, 9.13, 24.85], [-0.0, 2.05, 7.2], [-5.35, 6.06, 6.86], [1.78, 3.34, 6.93], [-5.35, 4.68, 8.46], [0.0, 0.69, 8.71], [-0.0, 3.31, 8.76], [0.0, 2.52, 10.69], [1.78, 1.57, 10.68], [1.78, 4.14, 10.53], [-5.35, 5.15, 12.36], [0.0, 1.04, 12.36], [-0.0, 3.61, 12.36], [0.0, 2.58, 14.15], [1.78, 1.54, 14.15], [1.78, 4.11, 14.15], [-5.35, 5.15, 15.93], [0.0, 1.04, 15.93], [-0.0, 3.61, 15.93], [0.0, 2.58, 17.71], [1.78, 1.54, 17.71], [1.78, 4.11, 17.71], [-5.35, 5.15, 19.49], [0.0, 1.04, 19.49], [-0.0, 3.61, 19.49], [0.04, 2.59, 21.27], [1.77, 1.54, 21.29], [1.8, 4.11, 21.28], [-5.36, 5.05, 23.18], [0.06, 1.04, 23.28], [-0.1, 3.6, 23.02], [-0.04, 2.62, 24.88], [1.93, 1.47, 25.07], [1.76, 3.97, 24.67], [-0.0, 7.2, 7.2], [1.78, 6.06, 6.86], [1.78, 8.49, 6.93], [1.78, 4.68, 8.46], [0.0, 5.85, 8.71], [-0.0, 8.47, 8.76], [0.0, 7.67, 10.69], [1.78, 6.72, 10.68], [-5.35, 4.14, 10.53], [1.78, 5.15, 12.36], [-0.0, 6.19, 12.36], [-0.0, 8.77, 12.36], [-0.0, 7.73, 14.15], [1.78, 6.69, 14.15], [-5.35, 4.11, 14.15], [1.78, 5.15, 15.93], [-0.0, 6.19, 15.93], [-0.0, 8.77, 15.93], [-0.0, 7.73, 17.71], [1.78, 6.69, 17.71], [-5.35, 4.11, 17.71], [1.78, 5.15, 19.49], [-0.0, 6.19, 19.49], [-0.0, 8.77, 19.49], [-0.04, 7.75, 21.23], [1.7, 6.71, 21.28], [-5.26, 4.16, 21.3], [1.8, 5.19, 23.04], [-0.08, 6.17, 23.25], [0.09, 8.75, 22.99], [-0.0, 7.61, 24.77], [1.94, 6.62, 24.74], [1.52, 9.1, 25.04], [3.56, 7.2, 7.2], [5.35, 6.06, 6.86], [-1.78, 3.34, 6.93], [5.35, 4.68, 8.46], [3.57, 5.85, 8.71], [-3.57, 3.31, 8.76], [3.57, 7.67, 10.69], [-1.78, 1.57, 10.68], [-1.78, 4.14, 10.53], [5.35, 5.15, 12.36], [3.56, 6.19, 12.36], [-3.56, 3.61, 12.36], [-3.56, 2.58, 14.15], [-1.78, 1.54, 14.15], [-1.78, 4.11, 14.15], [5.35, 5.15, 15.93], [3.56, 6.19, 15.93], [-3.56, 3.61, 15.93], [-3.56, 2.58, 17.71], [-1.78, 1.54, 17.71], [-1.78, 4.11, 17.71], [5.35, 5.15, 19.49], [3.56, 6.19, 19.49], [-3.56, 3.61, 19.49], [3.56, 7.73, 21.34], [-1.71, 1.57, 21.3], [-1.92, 4.14, 21.31], [5.37, 5.17, 23.07], [3.58, 6.08, 22.74], [-3.67, 3.58, 23.22], [-3.57, 2.79, 25.16], [-1.98, 1.49, 24.76], [-1.75, 3.98, 24.88], [-0.25, 7.9, 44.29], [-1.61, 3.63, 44.34], [1.75, 4.35, 44.24], [-2.0, 6.65, 44.28], [3.56, 3.06, 44.06], [-3.53, 2.9, 44.01], [2.1, 1.53, 43.87], [5.5, 4.28, 43.92], [1.65, 8.88, 44.13], [0.27, 2.74, 43.82], [3.55, 6.54, 42.53], [-1.61, 5.29, 42.64], [0.16, 6.81, 42.46], [-0.16, 1.16, 42.28], [-5.37, 5.23, 42.34], [1.79, 5.23, 42.22], [-3.42, 4.14, 42.2], [3.42, 3.69, 41.95], [5.18, 5.16, 41.91], [0.03, 3.91, 41.92], [3.36, 7.81, 40.54], [1.99, 1.44, 40.47], [-1.9, 6.12, 40.47], [1.47, 9.03, 40.42], [-0.01, 7.41, 40.28], [0.01, 2.36, 40.29], [-1.47, 9.02, 40.15], [1.9, 6.17, 40.12], [-1.99, 1.47, 40.11], [-3.37, 7.77, 40.02], [-0.04, 3.89, 38.68], [-5.16, 5.15, 38.63], [-3.41, 3.67, 38.59], [3.4, 4.15, 38.43], [-1.79, 5.21, 38.36], [5.34, 5.21, 38.36], [0.15, 1.12, 38.29], [-0.16, 6.76, 38.12], [1.58, 5.27, 38.08], [-3.54, 6.54, 38.03], [-0.2, 2.63, 36.7], [-1.58, 8.96, 36.59], [-5.46, 4.27, 36.57], [5.03, 6.55, 36.54], [-3.57, 3.01, 36.43], [3.56, 2.92, 36.43], [2.08, 6.55, 36.31], [-1.68, 4.27, 36.28], [1.56, 3.81, 36.26], [0.19, 7.79, 36.15], [-3.6, 6.53, 34.82], [5.53, 5.27, 34.77], [0.15, 1.6, 34.73], [-0.16, 6.27, 34.57], [1.78, 5.21, 34.5], [-5.35, 5.21, 34.5], [3.71, 4.15, 34.43], [-3.73, 3.67, 34.26], [-1.98, 5.16, 34.22], [0.02, 9.04, 34.17], [3.36, 2.64, 32.84], [1.99, 6.61, 32.73], [5.23, 6.16, 32.71], [1.47, 3.88, 32.68], [-0.01, 2.26, 32.57], [-0.01, 7.5, 32.56], [-1.48, 3.88, 32.45], [-5.24, 6.16, 32.42], [-2.0, 6.61, 32.4], [-3.38, 2.64, 32.29], [-0.04, 9.01, 30.95], [1.97, 5.16, 30.9], [3.72, 3.66, 30.88], [-3.73, 4.15, 30.7], [5.35, 5.2, 30.66], [-1.8, 5.22, 30.61], [0.14, 6.26, 30.54], [-0.17, 1.61, 30.41], [-5.56, 5.26, 30.38], [3.6, 6.53, 30.3], [-0.19, 7.75, 28.93], [-1.61, 3.82, 28.84], [1.73, 4.34, 28.8], [-2.07, 6.53, 28.74], [3.59, 3.0, 28.73], [-3.59, 2.92, 28.71], [-5.05, 6.57, 28.63], [5.5, 4.29, 28.58], [1.54, 8.97, 28.55], [0.22, 2.71, 28.49], [3.53, 6.63, 26.97], [-1.6, 5.23, 26.88], [0.14, 6.84, 26.79], [-0.16, 1.28, 26.78], [-5.41, 5.26, 26.83], [1.81, 5.2, 26.57], [-3.51, 4.14, 26.73], [3.52, 3.6, 26.59], [5.18, 5.23, 26.58], [0.08, 3.86, 26.59]], "relaxed_positions_A": [[-3.56, 7.2, 7.2], [-1.78, 6.06, 6.86], [-1.78, 8.49, 6.93], [-1.78, 4.68, 8.46], [-3.56, 5.85, 8.71], [3.56, 3.31, 8.76], [-3.56, 7.67, 10.69], [-1.78, 6.72, 10.68], [5.34, 4.14, 10.53], [-1.78, 5.15, 12.36], [-3.56, 6.19, 12.36], [3.56, 3.61, 12.36], [-3.56, 7.73, 14.15], [-1.78, 6.69, 14.15], [5.35, 4.11, 14.15], [-1.78, 5.15, 15.93], [-3.56, 6.19, 15.93], [3.56, 3.61, 15.93], [-3.56, 7.73, 17.71], [-1.78, 6.69, 17.71], [5.35, 4.11, 17.71], [-1.78, 5.15, 19.49], [-3.56, 6.19, 19.49], [3.56, 3.61, 19.49], [-3.57, 7.7, 21.26], [-1.78, 6.68, 21.29], [5.4, 4.13, 21.26], [-1.85, 5.05, 23.15], [-3.6, 6.17, 23.08], [3.72, 3.62, 23.04], [3.56, 2.63, 24.75], [-1.92, 6.59, 25.06], [-1.53, 9.13, 24.86], [-0.0, 2.05, 7.2], [-5.35, 6.06, 6.86], [1.78, 3.34, 6.93], [-5.35, 4.68, 8.46], [0.0, 0.69, 8.71], [-0.0, 3.31, 8.76], [0.0, 2.52, 10.69], [1.78, 1.57, 10.68], [1.78, 4.14, 10.53], [-5.35, 5.15, 12.36], [0.0, 1.04, 12.36], [0.0, 3.61, 12.36], [0.0, 2.58, 14.15], [1.78, 1.54, 14.15], [1.78, 4.11, 14.15], [-5.35, 5.15, 15.93], [0.0, 1.04, 15.93], [0.0, 3.61, 15.93], [0.0, 2.58, 17.71], [1.78, 1.54, 17.71], [1.78, 4.11, 17.71], [-5.35, 5.15, 19.49], [0.0, 1.04, 19.49], [0.0, 3.61, 19.49], [0.04, 2.58, 21.26], [1.77, 1.53, 21.29], [1.79, 4.1, 21.28], [-5.36, 5.04, 23.17], [0.07, 1.03, 23.27], [-0.11, 3.59, 23.03], [-0.04, 2.61, 24.88], [1.93, 1.47, 25.08], [1.77, 3.97, 24.66], [-0.0, 7.2, 7.2], [1.78, 6.06, 6.86], [1.78, 8.49, 6.93], [1.78, 4.68, 8.46], [0.0, 5.85, 8.71], [-0.0, 8.47, 8.76], [0.0, 7.67, 10.69], [1.78, 6.72, 10.68], [-5.35, 4.14, 10.53], [1.78, 5.15, 12.36], [0.0, 6.19, 12.36], [0.0, 8.77, 12.36], [0.0, 7.73, 14.15], [1.78, 6.69, 14.15], [-5.35, 4.11, 14.15], [1.78, 5.15, 15.93], [0.0, 6.19, 15.93], [0.0, 8.77, 15.93], [0.0, 7.73, 17.71], [1.78, 6.69, 17.71], [-5.35, 4.11, 17.71], [1.78, 5.15, 19.49], [0.0, 6.19, 19.49], [0.0, 8.77, 19.49], [-0.04, 7.75, 21.23], [1.7, 6.71, 21.28], [-5.26, 4.15, 21.3], [1.8, 5.19, 23.03], [-0.08, 6.16, 23.24], [0.09, 8.74, 22.99], [-0.0, 7.6, 24.76], [1.94, 6.61, 24.73], [1.52, 9.1, 25.04], [3.56, 7.2, 7.2], [5.35, 6.06, 6.86], [-1.78, 3.34, 6.93], [5.35, 4.68, 8.46], [3.57, 5.85, 8.71], [-3.57, 3.31, 8.76], [3.57, 7.67, 10.69], [-1.78, 1.57, 10.68], [-1.78, 4.14, 10.53], [5.35, 5.15, 12.36], [3.56, 6.19, 12.36], [-3.56, 3.61, 12.36], [-3.56, 2.58, 14.15], [-1.78, 1.54, 14.15], [-1.78, 4.11, 14.15], [5.35, 5.15, 15.93], [3.56, 6.19, 15.93], [-3.56, 3.61, 15.93], [-3.56, 2.58, 17.71], [-1.78, 1.54, 17.71], [-1.78, 4.11, 17.71], [5.35, 5.15, 19.49], [3.56, 6.19, 19.49], [-3.56, 3.61, 19.49], [3.56, 7.72, 21.33], [-1.71, 1.56, 21.3], [-1.91, 4.13, 21.31], [5.37, 5.17, 23.06], [3.58, 6.07, 22.74], [-3.66, 3.57, 23.22], [-3.58, 2.79, 25.16], [-1.98, 1.49, 24.75], [-1.76, 3.98, 24.89], [-0.26, 7.9, 44.27], [-1.61, 3.63, 44.32], [1.75, 4.35, 44.22], [-2.0, 6.65, 44.27], [3.56, 3.05, 44.05], [-3.53, 2.9, 43.99], [2.1, 1.53, 43.86], [5.5, 4.27, 43.91], [1.65, 8.88, 44.11], [0.27, 2.74, 43.8], [3.55, 6.53, 42.51], [-1.61, 5.29, 42.62], [0.16, 6.81, 42.44], [-0.16, 1.16, 42.26], [-5.37, 5.22, 42.32], [1.79, 5.23, 42.21], [-3.42, 4.13, 42.19], [3.42, 3.68, 41.93], [5.18, 5.16, 41.89], [0.03, 3.91, 41.91], [3.36, 7.81, 40.53], [1.99, 1.43, 40.45], [-1.9, 6.12, 40.46], [1.47, 9.02, 40.41], [-0.01, 7.4, 40.26], [0.01, 2.35, 40.28], [-1.47, 9.02, 40.13], [1.9, 6.17, 40.11], [-1.99, 1.47, 40.09], [-3.37, 7.76, 40.0], [-0.04, 3.88, 38.67], [-5.16, 5.15, 38.62], [-3.41, 3.66, 38.58], [3.4, 4.15, 38.41], [-1.79, 5.21, 38.34], [5.34, 5.2, 38.34], [0.14, 1.11, 38.27], [-0.16, 6.75, 38.11], [1.58, 5.27, 38.06], [-3.54, 6.53, 38.01], [-0.2, 2.63, 36.69], [-1.58, 8.96, 36.57], [-5.47, 4.27, 36.56], [5.03, 6.54, 36.53], [-3.57, 3.01, 36.41], [3.55, 2.92, 36.41], [2.08, 6.54, 36.29], [-1.68, 4.26, 36.27], [1.56, 3.81, 36.25], [0.19, 7.78, 36.13], [-3.61, 6.53, 34.81], [5.53, 5.26, 34.76], [0.15, 1.6, 34.71], [-0.16, 6.27, 34.55], [1.77, 5.21, 34.48], [-5.35, 5.21, 34.48], [3.71, 4.15, 34.41], [-3.73, 3.66, 34.24], [-1.98, 5.15, 34.2], [0.02, 9.04, 34.15], [3.36, 2.64, 32.83], [1.99, 6.61, 32.72], [5.23, 6.15, 32.7], [1.47, 3.87, 32.67], [-0.01, 2.26, 32.55], [-0.01, 7.5, 32.55], [-1.48, 3.87, 32.43], [-5.24, 6.15, 32.4], [-2.0, 6.61, 32.39], [-3.38, 2.63, 32.27], [-0.04, 9.01, 30.94], [1.97, 5.16, 30.89], [3.72, 3.66, 30.87], [-3.73, 4.14, 30.69], [5.35, 5.2, 30.64], [-1.8, 5.22, 30.59], [0.14, 6.27, 30.54], [-0.17, 1.61, 30.41], [-5.56, 5.26, 30.37], [3.59, 6.53, 30.29], [-0.2, 7.74, 28.92], [-1.61, 3.82, 28.83], [1.72, 4.34, 28.79], [-2.08, 6.53, 28.74], [3.58, 3.0, 28.72], [-3.59, 2.92, 28.7], [-5.05, 6.57, 28.63], [5.5, 4.29, 28.58], [1.55, 8.97, 28.55], [0.22, 2.71, 28.48], [3.53, 6.64, 26.96], [-1.59, 5.23, 26.87], [0.15, 6.84, 26.8], [-0.17, 1.28, 26.78], [-5.42, 5.25, 26.83], [1.81, 5.2, 26.55], [-3.52, 4.15, 26.73], [3.52, 3.61, 26.59], [5.18, 5.23, 26.58], [0.08, 3.85, 26.58]], "largest_force_eV_per_A": 0.009}, "notes_on_the_results": {"warnings": ["In the slab of Dy₂O₃, the elements' potentials have shifted from the bulk's by amounts that differ by 0.28 eV, and their mean places its edges."]}, "run_times": ["structure search with the learned potential PET-MAD and D3 (232 atoms): 508 s on 16 vCPUs (AMD EPYC).", "r²SCAN+rVV10 potentials and edges of a bulk crystal in our DFT code, 2 runs (6 to 40 atoms): 4 to 9 s each on 16 vCPUs (AMD EPYC).", "HSE06 band edges of a bulk crystal in our DFT code (6 atoms): 7 s on 16 vCPUs (AMD EPYC).", "HSE06 band edges of a bulk crystal in our DFT code (40 atoms): 116 s on 60 vCPUs (AMD EPYC).", "r²SCAN+rVV10 relaxation of a slab in our DFT code, 5 runs (100 to 232 atoms): 58 to 762 s each on 16 vCPUs (AMD EPYC, Intel Xeon).", "r²SCAN+rVV10 single point of a slab in our DFT code, 2 runs (232 atoms): 301 to 422 s each on 60 vCPUs (AMD EPYC, Intel Xeon).", "r²SCAN+rVV10 single point of a slab in our DFT code, 3 runs (100 to 132 atoms): 84 to 186 s each on 16 vCPUs (AMD EPYC)."]}